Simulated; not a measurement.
{"title": "Ordered monolayers of R–PO(OH)₂ (R = dodecyl) on bare Pt(111)", "method": "Plane-wave PAW DFT in VASP 6.6.1, at 0 K with no vibrations. rev-vdW-DF2 relaxed the structures, and r²SCAN+rVV10, optB88-vdW and BEEF-vdW are single points on those. The three vdW-DFs use VASP's recommended PAW datasets at 500 eV, and r²SCAN+rVV10 harder ones at 600 eV. The single points have real-space projectors, a dipole correction and on a metal a finer mesh of k-points than the relaxations. Smearing is Gaussian, of 0.15 eV on a metal and otherwise 0.03, and energies are extrapolated to none. At each density, rigid molecules with extended chains were packed from random starts, the learned potential PET-MAD-S with D3 relaxed and varied the best of those, and DFT relaxed the lowest few. The free molecule is the lowest of up to four conformers, with its chain extended. A second search on the potential began from the lowest arrangements of the heads and their protons that it had found with ethyl tails.", "known_errors": "This kind of calculation missed our marks against measured monolayers, each of which was compared at its measured density, or else at the one with the lowest energy per molecule. For 33 layers the change of work function was off by 0.5 to 0.6 eV (69 to 87%, by the functional), mostly too negative, which is about as poor as guessing one value. Only 8 of those were measured from a clean face, and there rev-vdW-DF2 was off by 0.4 eV (56%). The tilts of 22 were off by 23° (109%), mostly too large. The thicknesses of 13 were off by 18%, and the densities of 18 by 19%, both mostly too small. The energies are unchecked. A second, harder search of 55 random layers found a packing over 0.1 eV lower for 3 of them, by up to 0.3 eV (16%). It moved their changes of work function, which depend strongly on the packing, by about 0.14 eV (12%) on average, and by up to 1.6 eV. Finer k-points moved 16 layers' energies by at most 0.02 eV (0.3% on average). The layer is a perfect crystal with at most three molecules in its cell, on a flat face. So small a cell can space the heads unevenly, which overstates a layer's crowding. A real layer has disordered chains, domains and pinholes, and may rebuild the face, as thiolates do on Cu, Ag and Au by binding adatoms. The search started from the stated form of the head, with acidic protons free to move, so another form may be lower. No barrier to forming the layer, or to its falling apart, was calculated. The energies leave out the entropy that a gas loses on binding, and any solvent, so they don't by themselves say which density forms. ", "face": {"name": "bare Pt(111)", "made": "The slab was cut from the bulk crystal, with 4 atomic layers. The lowest 2 are held at the bulk's places. It keeps the lattice constants of r²SCAN+rVV10, and was relaxed again in each layer's own cell."}, "molecule": {"formula": "C₁₂H₂₇O₃P", "smiles": "OP(=O)(O)CCCCCCCCCCCC", "R": "dodecyl"}, "equation": "R–PO(OH)₂ → RPO₃H* + ½ H₂", "notation": "* marks what is on the face, and a negative energy is downhill from the clean face and the gas. A tilt is from the face's normal, and the thickness runs from the clean face's highest atom to each molecule's highest, both other than H, and is averaged over the cell's molecules. The change of work function is that of the vacuum level over the face, against that under the slab.", "layers": [{"molecules_per_nm²": 5.0, "area_per_molecule_Å²": 20.0, "molecules_in_the_cell": 1, "k_points": "10×10", "energy_of_the_equation_per_molecule_eV": {"rev-vdW-DF2": -1.7, "r²SCAN+rVV10": -1.99, "optB88-vdW": -2.27, "BEEF-vdW": -0.84}, "energy_per_area_in_rev-vdW-DF2_eV_per_nm²": -8.5, "work_function_of_the_clean_slab_eV": {"rev-vdW-DF2": 5.99, "r²SCAN+rVV10": 5.84, "optB88-vdW": 5.99, "BEEF-vdW": 5.92}, "tilt_of_each_tail_degrees": [33], "thickness_Å": 16.2, "gauche_bonds_within_the_cell's_tails": 0, "each_molecule's_bonds_to_the_face_Å": ["O–Pt 2.14, O–Pt 2.21"], "packings_relaxed_with_the_potential": 226, "DFT's_other_packings_above_it_eV_per_molecule": [0.0, 0.04, 0.1], "notes_on_the_results": {"doubts": ["One of the face's Pt has moved by 1.0 Å under the layer, and the values include that change of the face."]}}, {"molecules_per_nm²": 4.28, "area_per_molecule_Å²": 23.4, "molecules_in_the_cell": 2, "k_points": "4×9", "energy_of_the_equation_per_molecule_eV": {"rev-vdW-DF2": -1.69, "r²SCAN+rVV10": -1.93, "optB88-vdW": -2.2, "BEEF-vdW": -0.93}, "energy_per_area_in_rev-vdW-DF2_eV_per_nm²": -7.3, "work_function_of_the_clean_slab_eV": {"rev-vdW-DF2": 5.99, "r²SCAN+rVV10": 5.84, "optB88-vdW": 6.0, "BEEF-vdW": 5.92}, "tilt_of_each_tail_degrees": [42, 44], "thickness_Å": 14.4, "gauche_bonds_within_the_cell's_tails": 0, "each_molecule's_bonds_to_the_face_Å": ["O–Pt 2.19, O–Pt 2.27", "O–Pt 2.14, O–Pt 2.15"], "packings_relaxed_with_the_potential": 236, "DFT's_other_packings_above_it_eV_per_molecule": [0.14, 0.22]}, {"molecules_per_nm²": 3.75, "area_per_molecule_Å²": 26.7, "molecules_in_the_cell": 1, "k_points": "8×9", "energy_of_the_equation_per_molecule_eV": {"rev-vdW-DF2": -1.78, "r²SCAN+rVV10": -2.0, "optB88-vdW": -2.28, "BEEF-vdW": -1.06}, "energy_per_area_in_rev-vdW-DF2_eV_per_nm²": -6.7, "work_function_of_the_clean_slab_eV": {"rev-vdW-DF2": 5.99, "r²SCAN+rVV10": 5.84, "optB88-vdW": 6.0, "BEEF-vdW": 5.92}, "tilt_of_each_tail_degrees": [50], "thickness_Å": 13.0, "gauche_bonds_within_the_cell's_tails": 0, "each_molecule's_bonds_to_the_face_Å": ["O–Pt 2.14, O–Pt 2.19"], "packings_relaxed_with_the_potential": 239, "DFT's_other_packings_above_it_eV_per_molecule": [0.01, 0.14]}], "between_the_densities": {"molecules_per_nm²_with_the_lowest_energy_per_molecule": {"rev-vdW-DF2": 3.75, "r²SCAN+rVV10": 3.75, "optB88-vdW": 3.75, "BEEF-vdW": 3.75}, "one_density_is_within_0.05_eV_of_the_lowest_in_every_method": true, "energy_of_each_added_molecule_eV": {"from 3.75 to 4.28 per nm²": {"rev-vdW-DF2": -1.1, "r²SCAN+rVV10": -1.4, "optB88-vdW": -1.6, "BEEF-vdW": -0.1}, "from 4.28 to 5.00 per nm²": {"rev-vdW-DF2": -1.7, "r²SCAN+rVV10": -2.3, "optB88-vdW": -2.7, "BEEF-vdW": -0.3}}, "note": "An added molecule's energy is a small difference between two layers, which magnifies their errors several times."}, "structure_of_one_layer": {"molecules_per_nm²": 5.0, "cell_Å": [[-4.163, 2.404, 0.0], [0.0, -4.807, 0.0], [0.0, 0.0, 48.0]], "atoms_Å": ["Pt -1.39 -0.80 1.00 held", "Pt 0.00 -1.60 3.27 held", "Pt -2.76 0.33 5.55", "Pt -1.37 0.16 7.94", "Pt -2.78 1.60 1.00 held", "Pt -1.39 0.80 3.27 held", "Pt -4.17 2.73 5.61", "Pt -2.77 -2.24 7.92", "Pt 0.00 -3.21 1.00 held", "Pt -2.78 -1.60 3.27 held", "Pt -1.40 -2.08 5.56", "Pt -4.16 0.16 7.86", "O 0.17 -2.63 10.70", "P 1.64 -3.29 10.72", "O 2.67 -2.31 10.14", "O 1.56 -4.66 10.05", "C 2.04 -3.54 12.46", "C 1.05 -4.46 13.18", "C 1.51 -4.83 14.59", "C 0.55 -5.74 15.34", "C 1.04 -6.13 16.73", "C 0.08 -7.05 17.48", "C 0.58 -7.44 18.87", "C -0.37 -8.35 19.63", "C 0.14 -8.73 21.02", "C -0.80 -9.63 21.81", "C -0.27 -9.99 23.20", "C -1.22 -10.86 24.01", "H 3.62 -5.73 10.54", "H 3.05 -3.97 12.47", "H 2.09 -2.55 12.95", "H 0.90 -5.37 12.58", "H 0.06 -3.97 13.23", "H 1.68 -3.90 15.18", "H 2.50 -5.32 14.52", "H 0.37 -6.65 14.74", "H -0.44 -5.24 15.42", "H 1.22 -5.21 17.33", "H 2.03 -6.62 16.64", "H -0.10 -7.96 16.88", "H -0.91 -6.55 17.57", "H 0.77 -6.52 19.47", "H 1.57 -7.93 18.78", "H -0.55 -9.27 19.04", "H -1.36 -7.85 19.73", "H 0.34 -7.81 21.60", "H 1.13 -9.23 20.92", "H -1.00 -10.55 21.24", "H -1.78 -9.12 21.91", "H 0.70 -10.51 23.08", "H -0.05 -9.06 23.76", "H -0.80 -11.12 24.99", "H -1.45 -11.80 23.48", "H -2.18 -10.34 24.19"]}, "run_times": ["rev-vdW-DF2 relaxation of a molecule in VASP, with the learned potential PET-MAD-S choosing the steps, 4 runs (43 atoms): 391 to 605 s each on 32 vCPUs (AMD EPYC, Intel Xeon).", "single points of a molecule in VASP, in rev-vdW-DF2, optB88-vdW, BEEF-vdW (43 atoms): 412 s on 32 vCPUs (AMD EPYC).", "single points of a molecule in VASP, in r²SCAN+rVV10 (43 atoms): 683 s on 32 vCPUs (AMD EPYC).", "rev-vdW-DF2 relaxation of a molecule in VASP, with the learned potential PET-MAD-S choosing the steps (2 atoms): 160 s on 8 vCPUs (AMD EPYC).", "single points of a molecule in VASP, in rev-vdW-DF2, optB88-vdW, BEEF-vdW (2 atoms): 206 s on 8 vCPUs (AMD EPYC).", "single points of a molecule in VASP, in r²SCAN+rVV10 (2 atoms): 183 s on 8 vCPUs (AMD EPYC).", "search over packings with the learned potential PET-MAD-S and D3, 12 runs (24 to 58 atoms): 118 to 525 s each on 16 vCPUs (AMD EPYC, Intel Xeon).", "rev-vdW-DF2 relaxation in VASP, with the learned potential PET-MAD-S choosing the steps, 13 runs (54 to 112 atoms): 803 to 8,369 s each on 32 vCPUs (AMD EPYC, Intel Xeon).", "rev-vdW-DF2 relaxation in VASP, with the learned potential PET-MAD-S choosing the steps, 7 runs (12 to 28 atoms): 545 to 1,567 s each on 16 vCPUs (AMD EPYC).", "single points in VASP, in rev-vdW-DF2, optB88-vdW, BEEF-vdW, 3 runs (54 to 112 atoms): 1,617 to 5,014 s each on 32 vCPUs (AMD EPYC, Intel Xeon).", "single points in VASP, in r²SCAN+rVV10, 6 runs (12 to 112 atoms): 1,669 to 8,770 s each on 32 vCPUs (AMD EPYC, Intel Xeon).", "single points in VASP, in rev-vdW-DF2, with spin, 3 runs (54 to 112 atoms): 996 to 2,476 s each on 32 vCPUs (AMD EPYC, Intel Xeon).", "single points in VASP, in rev-vdW-DF2, optB88-vdW, BEEF-vdW, 3 runs (12 to 28 atoms): 1,463 to 2,479 s each on 16 vCPUs (AMD EPYC).", "search over packings with the learned potential PET-MAD-S and D3, 6 runs (52 to 112 atoms): 319 to 1,158 s each on 32 vCPUs (AMD EPYC, Intel Xeon)."]}